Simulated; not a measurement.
{"property": "nucleation of a metal on a surface: a small cluster, flat against heaped", "metal": "Rh", "atoms": 6, "substrate": "monolayer MoSe₂", "series": ["Rh clusters on monolayer MoSe₂, by the number of atoms", "Clusters of 6 atoms on monolayer MoSe₂, by the metal", "Clusters of 6 Rh atoms, by the substrate"], "slab": "It's one free-standing layer. Its cell has 48 atoms.", "method": "Plane-wave PAW DFT, with a dipole correction, a 2×2 k-mesh and 0.03 eV of Gaussian smearing, from which the energies are extrapolated to none. r²SCAN+rVV10 (cutoff 450 eV) chose the structures. PBEsol (420 eV) and rev-vdW-DF2 (420 eV) relaxed those again wherever they give a value, with no wider search. Each of these has its own lattice constant. HSE06+D3(BJ) (420 eV) gives single points on r²SCAN+rVV10's structures. In the DFT code each final energy had a search for lower electronic states with collinear spins, which doesn't try every magnetic order. There is no spin–orbit, zero-point or thermal term, and no vibrations were calculated. The free atom is in each method's lowest state, which needn't be the real atom's.", "search": "The learned potentials PET-MAD-S v1.6.0 and PET-OMat-S v1.0.0 (with D3) and a third one relaxed 530 random, grown and altered starts, and any that split or came within 4.3 Å of its periodic image was dropped. r²SCAN+rVV10 at 450 eV on a 1×1 k-mesh shifted off Γ began to relax 22 of their low structures, and went on with 3, of which 2 had the full settings. A potential also chose some of the relaxations' steps, but every structure here ends on DFT's own forces (at most 0.06 eV/Å, or 0.08 in the other relaxed methods).", "definitions": "A cluster is heaped if an atom sits on top of others, or stands over 1.2 Å above one and clearly further from the slab, so an upright one counts. Any other is called flat, and can be tilted, puckered or even three-dimensional. Either may be a saddle. One under which a bond of the slab has parted counts apart, as reacted. Reactions, alloying and defects weren't searched for. But for their difference, the energies are of the lower of flat and heaped, and a positive binding is a gain.", "known_errors": "This method missed our own marks against measurements. In r²SCAN+rVV10, dimers' binding on metals had a median error of 47% (0.09 eV; always guessing the measured median gives 34%), too strong in 6 of 14, with the right sign in 10 of 11 changes over 0.1 eV. Lone atoms' binding, nearly all on metals, had a median error of 26% (0.53 eV; always guessing the measured median gives 15%), too strong in 21 of 26, with the right sign in 48 of 62 changes over 0.1 eV. Whether the flat cluster of six is the lower gave the observed wetting in 50 of 59 pairs, and wrongly said 'wets' in 9 and 'does not wet' in 0, while guessing that metals alone are wetted gets 50. No nitride, silica or passivated face was among these. A search of twice the effort from another seed, on 25 random pairs of this sort, ended over 0.1 eV lower for 8 of 129 structures and as much higher for 1 (by at most 1.2 eV, or 11% of that one's binding against free atoms). It found 6 forms that the first hadn't, and missed 3. With a denser mesh (and a metal one layer thicker) or a wider sheet, the binding per atom of 12 clusters of four against free atoms moved by at most 0.09 eV (2%). Heaped less flat moved by at most 0.11 eV (10% of its mean size), but for one case whose new search missed the lowest heap, by 2.0 eV.", "doubts": ["Some of these results are doubtful; see the notes after them."], "note": "Its flat form's atoms differ in height by 0.9 Å, so that form isn't a level layer.", "energies_eV": {"heaped less flat, for the whole cluster (positive if flat is lower)": {"r²SCAN+rVV10": -0.97, "PBEsol": -0.81, "rev-vdW-DF2": -1.04, "HSE06+D3(BJ)": -0.53}, "binding per atom, against lone adatoms": {"r²SCAN+rVV10": 0.97, "PBEsol": 0.98, "rev-vdW-DF2": 1.02, "HSE06+D3(BJ)": 0.73}, "binding of the last atom, against a lone adatom": {"r²SCAN+rVV10": 1.71, "PBEsol": 1.61, "rev-vdW-DF2": 1.67}, "energy per atom over the bulk metal": {"r²SCAN+rVV10": 2.13, "PBEsol": 2.16, "rev-vdW-DF2": 2.09}, "binding per atom, against free atoms": {"r²SCAN+rVV10": 3.66, "PBEsol": 4.52, "rev-vdW-DF2": 4.02, "HSE06+D3(BJ)": 3.23}, "binding against two clusters, of 4 and 2 atoms": {"r²SCAN+rVV10": 2.35, "PBEsol": 2.38, "rev-vdW-DF2": 2.6, "HSE06+D3(BJ)": 1.68}, "binding against two clusters, of 3 and 3 atoms": {"r²SCAN+rVV10": 3.08, "PBEsol": 2.87, "rev-vdW-DF2": 3.36}}, "agreement_on_the_sign": {"heaped less flat, for the whole cluster (positive if flat is lower)": "all 4 methods agree", "binding per atom, against lone adatoms": "all 4 methods agree"}, "structures_in_r²SCAN+rVV10": {"surface_cell_ang": [[13.22, 0.0], [6.61, 11.44]], "flat": {"shape": "three-dimensional", "raised_atoms": 0, "distances_between_neighbours_ang": [2.49, 2.49, 2.49, 2.68, 2.68, 2.69, 2.87, 2.87, 2.88], "each_atom's_nearest_in_the_slab_ang": ["Se 2.36", "Se 2.36", "Se 2.30, Se 2.37, Se 2.49", "Se 2.36", "Se 2.30, Se 2.37, Se 2.49", "Se 2.30, Se 2.37, Se 2.49"], "heights_over_the_clean_slab's_highest_atom_but_H_ang": [2.14, 2.14, 1.27, 2.14, 1.27, 1.27], "largest_move_of_a_slab_atom_but_H_ang": 0.19, "bader_charge_e": 0.04, "atoms'_Hirshfeld_moments_muB": [0.9, 0.9, 0.3, 0.9, 0.3, 0.3], "moment_of_the_cell_muB": 4.0, "highest_filled_and_lowest_empty_level_on_the_mesh_from_the_vacuum_eV": [-4.55, -4.33], "binding_within_the_cluster_lifted_off_and_frozen_eV": 12.96, "binding_of_that_frozen_cluster_to_the_slab_eV": 8.01, "distance_to_its_periodic_image_ang": 8.8, "atoms_from_its_middle_ang": ["Rh -0.79 -1.20 0.43", "Rh -0.65 1.29 0.43", "Rh -3.05 -0.04 -0.43", "Rh 1.44 -0.08 0.43", "Rh 1.55 -2.62 -0.43", "Rh 1.49 2.65 -0.43"], "nearest_slab_atoms_ang": ["Se -0.17 -1.86 -1.75", "Se 1.70 0.78 -1.75", "Se -1.52 1.08 -1.75", "Se -3.34 -2.04 -1.66", "Se 3.44 -1.87 -1.65", "Se -0.10 3.91 -1.66", "Se 1.64 -4.79 -1.64", "Se -4.97 0.97 -1.64", "Se 3.33 3.82 -1.64", "Mo 1.67 -2.85 -3.33", "Mo -3.30 -0.02 -3.33", "Mo 1.63 2.87 -3.33"]}, "heaped": {"shape": "three-dimensional", "raised_atoms": 3, "distances_between_neighbours_ang": [2.42, 2.53, 2.53, 2.54, 2.54, 2.55, 2.55, 2.59, 2.59, 3.23, 3.23, 3.29], "each_atom's_nearest_in_the_slab_ang": ["Se 2.33, Se 2.40, Se 2.41", "Se 2.33, Se 2.40, Se 2.41", "Se 3.60", "Se 3.60", "Se 3.55", "Se 2.32, Se 2.41, Se 2.41"], "heights_over_the_clean_slab's_highest_atom_but_H_ang": [1.31, 1.31, 3.27, 3.27, 3.13, 1.32], "largest_move_of_a_slab_atom_but_H_ang": 0.16, "bader_charge_e": 0.08, "atoms'_Hirshfeld_moments_muB": [0.1, 0.1, 1.3, 1.3, 1.0, 0.1], "moment_of_the_cell_muB": 4.0, "highest_filled_and_lowest_empty_level_on_the_mesh_from_the_vacuum_eV": [-4.37, -4.03], "binding_within_the_cluster_lifted_off_and_frozen_eV": 15.19, "binding_of_that_frozen_cluster_to_the_slab_eV": 6.75, "distance_to_its_periodic_image_ang": 9.9, "atoms_from_its_middle_ang": ["Rh -1.65 -0.88 -0.95", "Rh 1.65 -0.88 -0.96", "Rh 1.21 0.70 1.00", "Rh -1.21 0.70 1.00", "Rh 0.00 -1.53 0.86", "Rh 0.00 1.89 -0.95"], "nearest_slab_atoms_ang": ["Se 0.00 0.03 -2.33", "Se 3.44 0.10 -2.22", "Se -3.44 0.10 -2.22", "Se 1.68 -2.95 -2.18", "Se -1.68 -2.95 -2.18", "Se 1.75 2.99 -2.18", "Se -1.75 2.99 -2.18", "Mo 0.00 2.02 -3.86", "Mo 1.72 -0.95 -3.87", "Mo -1.72 -0.95 -3.87"]}}, "states_in_HSE06+D3(BJ)": {"flat": {"moment_of_the_cell_muB": 6.0, "highest_filled_and_lowest_empty_level_on_the_mesh_from_the_vacuum_eV": [-4.6, -3.84]}, "heaped": {"moment_of_the_cell_muB": 4.0, "highest_filled_and_lowest_empty_level_on_the_mesh_from_the_vacuum_eV": [-4.66, -3.75]}, "clean slab": {"band_edges_from_the_vacuum_on_a_3x3_mesh_through_Gamma_eV": [-5.72, -3.81]}, "D3's_part_of_heaped_less_flat_which_can_jump_with_coordination_eV": 0.47}, "lone_adatom": {"binding_against_the_free_atom_eV": {"r²SCAN+rVV10": 2.69, "PBEsol": 3.54, "rev-vdW-DF2": 3.0, "HSE06+D3(BJ)": 2.5}, "in_r²SCAN+rVV10": {"each_atom's_nearest_in_the_slab_ang": ["Se 2.35, Se 2.35, Se 2.37"], "heights_over_the_clean_slab's_highest_atom_but_H_ang": [1.23], "largest_move_of_a_slab_atom_but_H_ang": 0.18, "bader_charge_e": 0.1, "atoms'_Hirshfeld_moments_muB": [0.7], "moment_of_the_cell_muB": 1.0, "highest_filled_and_lowest_empty_level_on_the_mesh_from_the_vacuum_eV": [-4.92, -4.59]}}, "free_atom's_unpaired_electrons": {"r²SCAN+rVV10": 3.0, "PBEsol": 3.0, "rev-vdW-DF2": 3.0, "HSE06+D3(BJ)": 3.0}, "bulk_metal_cohesive_energy_eV": {"r²SCAN+rVV10": 5.79, "PBEsol": 6.68, "rev-vdW-DF2": 6.11}, "clean_slab_in_r²SCAN+rVV10": {"band_edges_from_the_vacuum_on_a_3x3_mesh_through_Gamma_eV": [-5.58, -4.01]}, "other_runs": "Those of the lone adatom, the clean slab and the other references are in this pair's record of two atoms, and each smaller cluster's in its own.", "notes_on_the_results": {"doubts": ["With 2 and 3 Rh a reacted structure lies lower in r²SCAN+rVV10, so the intact ones that the energies use are only metastable."]}, "run_times": ["relaxations with a learned potential, and not DFT, 5 runs (54 atoms): 1 to 14 s each on one shared H100.", "search for a cluster's structures on the learned potential PET-MAD-S v1.6.0 (54 atoms): 267 s on 8 vCPUs (Intel Xeon).", "search for a cluster's structures on the learned potential PET-OMat-S v1.0.0 (54 atoms): 206 s on 8 vCPUs (Intel Xeon).", "r²SCAN+rVV10 points of a first look at a cluster, in the DFT code, 10 runs (54 atoms): 205 to 749 s each on 8 vCPUs (AMD EPYC, Intel Xeon).", "r²SCAN+rVV10 points of a first look at a cluster (first steps chosen on PET-MAD-S v1.6.0, corrected to them), in the DFT code, 7 runs (54 atoms): 219 to 1,411 s each on 8 vCPUs (AMD EPYC, Intel Xeon).", "r²SCAN+rVV10 points of a first look at a cluster (first steps chosen on PET-OMat-S v1.0.0, corrected to them), in the DFT code, 5 runs (54 atoms): 218 to 619 s each on 8 vCPUs (AMD EPYC, Intel Xeon).", "r²SCAN+rVV10 points that relax a cluster, in the DFT code (54 atoms): 217 s on 8 vCPUs (AMD EPYC 9755).", "r²SCAN+rVV10 points that relax a cluster (first steps chosen on PET-OMat-S v1.0.0, corrected to them), in the DFT code, 2 runs (54 atoms): 437 to 496 s each on 8 vCPUs (AMD EPYC 9755, Intel Xeon).", "r²SCAN+rVV10 points that relax a cluster, with the search for lower states, in the DFT code (54 atoms): 577 s on 16 vCPUs (AMD EPYC).", "r²SCAN+rVV10 points that relax a cluster, with the search for lower states (first steps chosen on PET-OMat-S v1.0.0, corrected to them), in the DFT code (54 atoms): 873 s on 16 vCPUs (AMD EPYC).", "PBEsol points that relax a cluster, with the search for lower states, in the DFT code (54 atoms): 773 s on 16 vCPUs (Intel Xeon).", "rev-vdW-DF2 points that relax a cluster, with the search for lower states, in the DFT code (54 atoms): 720 s on 16 vCPUs (AMD EPYC 9755).", "HSE06+D3(BJ) single point of a cluster on its slab, with the search for lower states, in the DFT code, 2 runs (54 atoms): 5,129 to 14,001 s each on 32 vCPUs (Intel Xeon).", "r²SCAN+rVV10 single points of a cluster lifted off its slab, with the search for lower states, in the DFT code, 2 runs (6 atoms): 788 to 1,102 s each on 8 vCPUs (AMD EPYC 9755).", "PBEsol points that relax a cluster, with the search for lower states (first steps chosen on PET-OMat-S v1.0.0, corrected to them), in the DFT code (54 atoms): 180 s on 16 vCPUs (AMD EPYC).", "rev-vdW-DF2 points that relax a cluster, with the search for lower states (first steps chosen on PET-OMat-S v1.0.0, corrected to them), in the DFT code (54 atoms): 978 s on 16 vCPUs (Intel Xeon)."]}